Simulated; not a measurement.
{"series": "Local modes of an interstitial atom in zinc-blende ZnTe", "what_changes": "the atom, with its charge", "about": "These values are gathered from the members' own records, and the series may have further members that aren't given here. A pair of members is compared in the methods that have both. The methods disagree on it if two put it in opposite orders, each by more than any stated margin, and it's otherwise too close to tell if one is within that margin. Signs are counted likewise. A percentage is null where the mean size is within the margin. Agreement between methods doesn't show that they're right.", "quantities": [{"quantity": "the harmonic wavenumber of the highest local vibrational mode of the defect's light atoms and their neighbours, in cm⁻¹", "methods_and_checks": ["Plane-wave PAW DFT in VASP, by finite displacements, in cells of 64 to 224 sites. Each method relaxes the defect itself, on one fixed lattice. A mode counts as local only outside the host's phonon bands, so a defect with none may still vibrate faster than one whose mode lies in a gap between them. Another method's value is for the mode that is highest in r²SCAN, though it may not be that method's own highest. It's r²SCAN's value times their ratio, which may be from a smaller cell or fewer k-points. A small v is a vacancy. For modes of H, r²SCAN passed a check against 43 measured lines, mostly stretches, in Si, Ge, III–V and II–VI compounds and oxides. Taking the anharmonic fundamental where one is given, it was 3.3% off on average and 12% at worst, and its changes between defects in one host were 15% off, with the right sign in all 61 that were over 3%. Ten of those stretches have only a harmonic value, which was 5% too high on average. With the same anharmonic shifts, HSE06 was about 4% off (mostly too high), PBEsol 6% (mostly too low) and RPBE 3%."], "members": [{"member": "H_i(+1)", "note": "In r²SCAN it lies 855% above the host's phonon bands. The light atom with the largest share is H (99%), which is nearest to Te at 1.68 Å and Zn at 2.00 Å.", "r²SCAN": 1944.0, "HSE06": 2043.0, "PBEsol": 1824.0, "RPBE": 1891.0}, {"member": "H_i(-1)", "note": "In r²SCAN it lies 576% above the host's phonon bands. The light atom with the largest share is H (100%), which is nearest to Zn at 1.71 Å and Zn at 1.72 Å.", "r²SCAN": 1375.0, "HSE06": 1339.0, "PBEsol": 1323.0, "RPBE": 1283.0}], "agreement": {"margin": 10.0, "all methods": {"on_each_member's_sign": {"agree": 2, "disagree": 0}, "on_each_pair's_order": {"agree": 1, "disagree": 0}}, "HSE06 against r²SCAN": {"on_each_member's_sign": {"agree": 2, "disagree": 0}, "on_each_pair's_order": {"agree": 1, "disagree": 0}, "mean_difference": 31.5, "mean_absolute_difference_as_percent_of_the_mean_size": 4.1, "mean_absolute_difference_in_changes_between_members_as_percent_of_their_mean_size": 23.7}, "PBEsol against r²SCAN": {"on_each_member's_sign": {"agree": 2, "disagree": 0}, "on_each_pair's_order": {"agree": 1, "disagree": 0}, "mean_difference": -86.0, "mean_absolute_difference_as_percent_of_the_mean_size": 5.2, "mean_absolute_difference_in_changes_between_members_as_percent_of_their_mean_size": 12.0}, "RPBE against r²SCAN": {"on_each_member's_sign": {"agree": 2, "disagree": 0}, "on_each_pair's_order": {"agree": 1, "disagree": 0}, "mean_difference": -72.5, "mean_absolute_difference_as_percent_of_the_mean_size": 4.4, "mean_absolute_difference_in_changes_between_members_as_percent_of_their_mean_size": 6.9}}}]}